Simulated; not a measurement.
{"formula": "CsVSeS2", "space_group": "P-1", "property": "orbital make-up of the electronic states", "method": {"name": "r²SCAN+rVV10, with Löwdin's projections of the states", "program": "our DFT code", "known_error": "In our tests on 61 crystals, our DFT code and VASP agreed within 0.05 eV on a centre and 1 point on a share nine times in ten, but another choice of orbitals often changes a share by 10 to 60% of itself, and typically moves a centre by 0.1 eV, or by 0.3 for an early metal's d and 0.7 for a metal's p."}, "notes": ["Our DFT code projects the states on free atoms' orbitals, made orthogonal by Löwdin's method, and our own script averages over energy, so counts and shares are approximate.", "A shell's centre is the mean energy of the middle 80% of its filled states, over all its element's atoms, and its marks are the means around their 10% and 90% points. Its count includes its share of the bonds, so a formally empty shell has one too.", "Energies are from the valence-band top, and states are counted down to −17 eV. A shell may have gaps between its marks, so its centre is a mean and needn't be a level. Weight in a distant band can pull a mark far out, and the centre too.", "The shares of the highest filled and the lowest empty state are means over any states that are degenerate with them. Those within 0.3 eV can differ, since a flatter band nearby can outweigh that state.", "The rest of the states lies in shells that aren't named, such as most elements' outer s, or in no orbital, as between the atoms. Most metals' empty p shells aren't projected on, so their neighbours' counts and shares take in part of that weight.", "The empty d shell of Cs isn't projected on, so the other atoms' shares take in part of that weight.", "These states are calculated without spin–orbit coupling, which would split Cs 5p and Se 4p.", "The remaining notes are on the crystal's structure and ground state.", "Without a U, the gap in r²SCAN+rVV10 of a compound with moments on an open d shell can be several times too narrow.", "r²SCAN+rVV10 can choose the wrong magnetic order, or give one to a crystal that really has none."], "caution": "The crystal's structure or ground state is in some doubt; see the notes after the results.", "structure": {"cell": {"a": 5.884, "b": 7.304, "c": 8.28, "alpha": 122.87, "beta": 94.76, "gamma": 104.62}, "sites": [["Cs", "2i", 0.2738, 0.2925, 0.1159], ["V", "2i", 0.2307, 0.9462, 0.5062], ["Se", "2i", 0.1897, 0.6684, 0.5949], ["S", "2i", 0.1659, 0.2751, 0.6906], ["S", "2i", 0.3864, 0.9033, 0.2589]], "relaxed_in": "r²SCAN+rVV10", "starting_structure": "a guess, made by putting other elements into another crystal's structure, and relaxing or resizing it with learned potentials"}, "values": {"filled_shells": {"Cs 5p": {"electrons_per_atom": 6.0, "centre_eV": -8.58, "lower_mark_eV": -8.9, "upper_mark_eV": -8.2}, "V 3d": {"electrons_per_atom": 3.7, "centre_eV": -2.77, "lower_mark_eV": -6.1, "upper_mark_eV": -0.5}, "Se 4p": {"electrons_per_atom": 4.5, "centre_eV": -2.75, "lower_mark_eV": -5.7, "upper_mark_eV": -1.0}, "S 3p": {"electrons_per_atom": 4.6, "centre_eV": -3.16, "lower_mark_eV": -4.6, "upper_mark_eV": -1.4}}, "shares_within_0.3_eV_of_the_valence_band_top_percent": {"V 3d": 61, "S 3p": 31, "Se 4p": 4, "the rest": 3}, "shares_within_0.3_eV_of_the_conduction_band_bottom_percent": {"V 3d": 75, "S 3p": 15, "Se 4p": 5, "the rest": 5}, "shares_of_the_highest_filled_state_percent": {"V 3d": 63, "S 3p": 32, "Se 4p": 2, "the rest": 3}, "shares_of_the_lowest_empty_state_percent": {"V 3d": 82, "S 3p": 8, "Se 4p": 6, "the rest": 4}}, "ground_state": {"method": "r²SCAN+rVV10", "program": "our DFT code", "energy_above_hull_meV_per_atom": 4, "magnetic_order": "antiferromagnetic"}, "notes_on_the_results": {"notes": ["The highest energy at which Cs 5p holds most of the states is −8.28 eV, and the next band begins 2.95 eV above that.", "The remaining notes are on the crystal's structure and ground state.", "The crystal's relaxation moved far from the starting structure."]}, "run_times": {"this_property": ["Our DFT code, r²SCAN+rVV10 single point with density of states (20 atoms, 60 k-points, 350-point k-mesh for the density of states, spin-polarised): 3.8 min on 16 vCPUs (Intel Xeon)."]}}